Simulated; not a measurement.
{"property": "energy of slip along a plane", "host": "IrSi", "host_structure": "MnP-type", "slip": "slip by [1 0 0] on (0 1 0)", "series": ["The slip by [1 0 0] on (0 1 0) in MnP-type crystals", "Slip in MnP-type IrSi"], "definition": "It's the generalised stacking-fault energy: the excess over the perfect crystal, for each unit of area, as the crystal above a plane slips on that below. Its highest value is the unstable fault energy, and isn't a dislocation's Peierls barrier. On the straight path the atoms and the cell relax only along the normal. On the free path they also relax sideways, at right angles to the vector. No atom relaxes along the vector, and the plane keeps its smallest cell, so a lower route may exist. This slip was chosen for its wide gap and short vector, and needn't be one that the crystal uses. Where the plane has unlike gaps between its layers of atoms, the curve is for one of them, which the structure shows.", "method": "r²SCAN, with plane waves and PAW, in a leaning periodic cell of 56 atoms with no vacuum, and one slip plane in its 23 Å. The learned potential PET-MAD mapped 187 shifts, up to 1.9 Å to either side of the straight path. Its lowest route gave the free path's starts. The plane waves faded out smoothly about a cutoff of 570 eV, with Gaussian smearing of 0.2 eV, and energies are taken to zero width. It was relaxed on 6×5×1 k-points, and its energy is on 10×9×2. The DFT code's search for lower electronic states ran on each final structure, on the coarser mesh, and included magnetic ones. PBEsol, RPBE and LDA repeated the highest points as single points on r²SCAN's structures, at 330, 330 and 330 eV. The structures were scaled by 0.998 for PBEsol, 1.010 for RPBE and 0.992 for LDA, which brings the pure host to that functional's own volume. There is no spin–orbit coupling, and no vibration or temperature. Neighbours are listed out to 2.93 Å, or to 1.22 times the nearest one's distance if that is more.", "known_errors": "The energy of slip hasn't been checked against measurements. Cells half as long again moved six curves' tops by 0.3% on average. A search on a wider grid, with about four times the points, found no lower unbroken path for any of 20 curves drawn at random.", "geometry_r2SCAN": {"vector_in_the_printed_cells_ang": [-5.54, 0.0, 0.0], "its_length_ang": 5.54, "gap_between_the_atomic_planes_ang": 1.629}, "straight_path": {"highest_energy_mJ_per_m2": {"r2SCAN": 1642, "PBEsol": 1706, "RPBE": 1504, "LDA": 1758}, "its_share_of_the_vector": 0.38, "steepest_slope_r2SCAN_GPa": 17.75, "curve_r2SCAN": {"share_of_the_vector": [0.062, 0.125, 0.188, 0.25, 0.312, 0.375, 0.438, 0.5, 0.562, 0.625, 0.688, 0.75, 0.812, 0.875, 0.938], "energy_mJ_per_m2": [179, 473, 853, 1266, 1567, 1642, 1523, 1360, 1198, 1052, 1014, 1096, 1144, 901, 328], "restoring_stress_GPa": [7.74, 9.94, 12.19, 11.19, 5.84, -1.21, -4.56, -4.5, -5.0, -3.05, 0.92, 2.89, -2.06, -13.06, -17.1], "expansion_along_the_normal_ang": [0.08, 0.17, 0.24, 0.37, 0.38, 0.38, 0.24, 0.08], "shortest_distance_across_the_plane_ang": ["Ir–Si 2.39", "Si–Ir 2.43", "Si–Si 2.37", "Si–Si 2.34", "Si–Si 2.31", "Si–Si 2.30", "Si–Si 2.33", "Si–Si 2.40", "Si–Ir 2.42", "Ir–Si 2.40", "Ir–Si 2.39", "Ir–Si 2.39", "Ir–Si 2.39", "Ir–Si 2.38", "Ir–Si 2.38"]}, "at_the_highest_point_r2SCAN": {"on_the_coarser_mesh_mJ_per_m2": 1658, "nearest_inequivalent_atoms": [{"element": "Ir", "height_ang": -2.54, "neighbours_ang": "1 Si at 2.352, 1 Si at 2.408, 1 Si at 2.446, 1 Si at 2.458, 1 Si at 2.508, 1 Si at 2.560, 2 Ir at 2.826", "bader_charge_e": -1.39}, {"element": "Si", "height_ang": -2.44, "neighbours_ang": "1 Ir at 2.406, 1 Ir at 2.428, 1 Ir at 2.446, 1 Ir at 2.458, 1 Ir at 2.558, 1 Ir at 2.579, 1 Si at 2.605, 1 Si at 2.771", "bader_charge_e": 1.36}, {"element": "Si", "height_ang": -0.99, "neighbours_ang": "1 Si at 2.299, 1 Ir at 2.352, 1 Ir at 2.451, 1 Ir at 2.463, 1 Ir at 2.508, 1 Si at 2.605, 1 Ir at 2.673, 1 Ir at 2.758", "bader_charge_e": 1.07}, {"element": "Ir", "height_ang": -0.81, "neighbours_ang": "1 Si at 2.406, 1 Si at 2.451, 1 Si at 2.463, 1 Si at 2.558, 1 Si at 2.673, 1 Si at 2.758, 2 Ir at 2.826", "bader_charge_e": -1.05}, {"element": "Ir", "height_ang": 0.99, "neighbours_ang": "1 Si at 2.406, 1 Si at 2.451, 1 Si at 2.463, 1 Si at 2.558, 1 Si at 2.673, 1 Si at 2.758, 2 Ir at 2.826", "bader_charge_e": -1.05}, {"element": "Si", "height_ang": 1.17, "neighbours_ang": "1 Si at 2.299, 1 Ir at 2.352, 1 Ir at 2.451, 1 Ir at 2.463, 1 Ir at 2.508, 1 Si at 2.605, 1 Ir at 2.673, 1 Ir at 2.758", "bader_charge_e": 1.07}], "cell_ang": [[5.54, 0.0, 0.0], [0.0, 6.265, 0.0], [-2.077, 0.0, 23.088]], "atoms_ang": ["Ir 2.777 4.418 0.727", "Ir 0.007 4.979 0.727", "Si 3.775 0.398 0.736", "Si 1.005 2.735 0.736", "Ir -0.007 1.286 2.360", "Ir 2.763 1.847 2.360", "Si 4.535 3.530 2.350", "Si 1.765 5.867 2.350", "Ir 2.777 4.418 3.974", "Ir 0.007 4.979 3.974", "Si 3.775 0.398 3.998", "Si 1.005 2.735 3.998", "Ir -0.007 1.286 5.644", "Ir 2.763 1.847 5.644", "Si 4.535 3.530 5.575", "Si 1.765 5.867 5.575", "Ir 2.777 4.418 7.211", "Ir 0.007 4.979 7.211", "Si 3.775 0.398 7.310", "Si 1.005 2.735 7.310", "Ir -0.007 1.286 8.941", "Ir 2.763 1.847 8.941", "Si 4.535 3.530 8.763", "Si 1.765 5.867 8.763", "Ir 0.699 4.418 10.741", "Ir 3.469 4.979 10.741", "Si 1.697 0.398 10.919", "Si 4.467 2.735 10.919", "Ir 3.455 1.286 12.471", "Ir 0.685 1.847 12.471", "Si 2.458 3.530 12.373", "Si -0.312 5.867 12.373", "Ir 0.699 4.418 14.038", "Ir 3.469 4.979 14.038", "Si 1.697 0.398 14.107", "Si -1.073 2.735 14.107", "Ir 3.455 1.286 15.709", "Ir 0.685 1.847 15.709", "Si 2.458 3.530 15.684", "Si -0.312 5.867 15.684", "Ir 0.699 4.418 17.323", "Ir 3.469 4.979 17.323", "Si 1.697 0.398 17.333", "Si -1.073 2.735 17.333", "Ir 3.455 1.286 18.955", "Ir 0.685 1.847 18.955", "Si 2.458 3.530 18.946", "Si -0.312 5.867 18.946", "Ir 0.699 4.418 20.572", "Ir 3.469 4.979 20.572", "Si 1.697 0.398 20.575", "Si -1.073 2.735 20.575", "Ir 3.455 1.286 22.198", "Ir 0.685 1.847 22.198", "Si 2.458 3.530 22.195", "Si -0.312 5.867 22.195"]}}, "free_path": "It leapt 2.0 Å sideways between two points, past a ridge that wasn't calculated, so it gives no barrier.", "perfect_crystal_r2SCAN": {"space_group": "Pnma (62)", "unstrained_cell_to_which_the_indices_refer": {"a_ang": 5.54, "b_ang": 3.259, "c_ang": 6.265, "alpha": 90.0, "beta": 90.0, "gamma": 90.0}, "bulk_modulus_at_fixed_shape_and_sites_GPa": 261, "atoms": [{"element": "Ir", "neighbours_ang": "2 Si at 2.404, 1 Si at 2.444, 1 Si at 2.456, 2 Si at 2.556, 2 Ir at 2.826", "bader_charge_e": -1.32}, {"element": "Si", "neighbours_ang": "2 Ir at 2.404, 1 Ir at 2.444, 1 Ir at 2.456, 2 Ir at 2.556, 2 Si at 2.707", "bader_charge_e": 1.32}]}, "run_times": ["r²SCAN relaxation of the perfect crystal, in the DFT code (8 atoms): 348 s on 8 vCPUs (AMD EPYC).", "a search of paths of slip on the learned potential PET-MAD (32 atoms): 57 s on 16 vCPUs (AMD EPYC).", "r²SCAN single points of the perfect crystal, in the DFT code (56 atoms): 248 s on 8 vCPUs (AMD EPYC).", "r²SCAN relaxations and single points along a slip, in the DFT code, 31 runs (56 atoms): 243 to 821 s each on 16 vCPUs (AMD EPYC).", "PBEsol search for the perfect crystal's volume, in the DFT code (8 atoms): 22 s on 8 vCPUs (AMD EPYC).", "PBEsol single points on r²SCAN's structures, in the DFT code (56 atoms): 179 s on 16 vCPUs (AMD EPYC).", "RPBE search for the perfect crystal's volume, in the DFT code (8 atoms): 28 s on 8 vCPUs (AMD EPYC).", "RPBE single points on r²SCAN's structures, in the DFT code (56 atoms): 164 s on 16 vCPUs (AMD EPYC).", "LDA search for the perfect crystal's volume, in the DFT code (8 atoms): 22 s on 8 vCPUs (AMD EPYC).", "LDA single points on r²SCAN's structures, in the DFT code (56 atoms): 191 s on 16 vCPUs (AMD EPYC)."]}